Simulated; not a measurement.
{"series": "Adsorption of NF3 on β-Ga₂O₃(010)", "what_changes": "how the surface is ended", "about": "These values are gathered from the members' own records, and the series may have further members that aren't given here. A pair of members is compared in the methods that have both. The methods disagree on it if two put it in opposite orders, each by more than any stated margin, and it's otherwise too close to tell if one is within that margin. Signs are counted likewise. A percentage is null where the mean size is within the margin. Agreement between methods doesn't show that they're right.", "quantities": [{"quantity": "adsorption energy, in eV", "methods_and_checks": ["Plane-wave PAW DFT, with one adsorbate in a periodic slab's cell. A learned potential proposed the poses, r²SCAN+rVV10 relaxed the best, and the other functionals took its lowest structure, which they relaxed again on metals and left as it was elsewhere, so another form may be lower in them. Each value is for the lowest structure found in which the adsorbate stays whole, counted from the clean slab and the free adsorbate, and is negative for binding. A member that reacted in every start, or in effect in its lowest structure, is missing. Reactions weren't searched for and no barrier was calculated, so a member with no remark on a lower product may be only metastable too. Members can also differ in their cell, as each one's coverage shows, and unlike surfaces in their slab's thickness and in how fully they're ended."], "members": [{"member": "bare β-Ga₂O₃(010)", "note": "0.7 per nm²; N partly bonded to the surface's Ga at 2.44 Å; counted from a metastable form of the clean slab; the search also met a lower product of a reaction, at -7.70 eV in r²SCAN+rVV10; its class is unchecked against measurements", "r²SCAN+rVV10": -0.53, "rev-vdW-DF2": -0.31, "RPBE-D3": -0.13, "HSE06-D3": -0.36, "ωB97M-V": -0.48}, {"member": "fluorinated β-Ga₂O₃(010), with 2.9 terminal F and 8.7 bridging F per nm²", "note": "0.7 per nm²; N partly bonded to the surface's Ga at 2.33 Å; counted from a metastable form of the clean slab; its class is unchecked against measurements", "r²SCAN+rVV10": -0.55, "rev-vdW-DF2": -0.31, "RPBE-D3": -0.1, "HSE06-D3": -0.37, "ωB97M-V": -0.49}, {"member": "hydroxylated β-Ga₂O₃(010), with 5.8 terminal OH and 5.8 bridging OH per nm²", "note": "0.7 per nm²; hydrogen-bonded; counted from a metastable form of the clean slab; the search also met a lower product of a reaction, at -4.50 eV in r²SCAN+rVV10; its class is unchecked against measurements", "r²SCAN+rVV10": -0.37, "rev-vdW-DF2": -0.23, "RPBE-D3": -0.15, "HSE06-D3": -0.19, "ωB97M-V": -0.34}], "agreement": {"margin": 0.05, "all methods": {"on_each_member's_sign": {"agree": 3, "disagree": 0}, "on_each_pair's_order": {"agree": 0, "disagree": 0, "too_close_to_tell": 3}}, "rev-vdW-DF2 against r²SCAN+rVV10": {"on_each_member's_sign": {"agree": 3, "disagree": 0}, "on_each_pair's_order": {"agree": 2, "disagree": 0, "too_close_to_tell": 1}, "mean_difference": 0.2, "mean_absolute_difference_as_percent_of_the_mean_size": 41.4, "mean_absolute_difference_in_changes_between_members_as_percent_of_their_mean_size": 55.6}, "RPBE-D3 against r²SCAN+rVV10": {"on_each_member's_sign": {"agree": 3, "disagree": 0}, "on_each_pair's_order": {"agree": 0, "disagree": 0, "too_close_to_tell": 3}, "mean_difference": 0.357, "mean_absolute_difference_as_percent_of_the_mean_size": 73.8, "mean_absolute_difference_in_changes_between_members_as_percent_of_their_mean_size": 127.8}, "HSE06-D3 against r²SCAN+rVV10": {"on_each_member's_sign": {"agree": 3, "disagree": 0}, "on_each_pair's_order": {"agree": 2, "disagree": 0, "too_close_to_tell": 1}, "mean_difference": 0.177, "mean_absolute_difference_as_percent_of_the_mean_size": 36.6, "mean_absolute_difference_in_changes_between_members_as_percent_of_their_mean_size": 5.6}, "ωB97M-V against r²SCAN+rVV10": {"on_each_member's_sign": {"agree": 3, "disagree": 0}, "on_each_pair's_order": {"agree": 2, "disagree": 0, "too_close_to_tell": 1}, "mean_difference": 0.0467, "mean_absolute_difference_as_percent_of_the_mean_size": 9.7, "mean_absolute_difference_in_changes_between_members_as_percent_of_their_mean_size": 16.7}}}]}